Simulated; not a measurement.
{"reaction": "AlH(C2H5)(CH3) + Zn(C2H5)2 → AlH(C2H5)2 + Zn(C2H5)(CH3)", "what": "Exchange of ligands in the gas: CH3 on Al changes places with C2H5 on the Zn of Zn(C2H5)2.", "about": "One reaction of two uncharged molecules in the gas. The first is a precursor for atomic layer or chemical vapour deposition, a fragment of one or the product of its earlier exchanges, and the other a co-reactant, etchant, by-product or radical that it may meet. Such reactions run where doses overlap, and are only analogues of those on a surface. The reaction was listed by rule, so the same pair may react faster in another way, and its molecules may never have been made. Each is taken as a monomer, though some, such as BH3 and many of Al's, dimerise. Formulas show which atoms are joined, and no multiple bonds.", "method": {"program": "PySCF 2.15.1, in Gaussian basis sets with density fitting. Elements beyond Kr have scalar-relativistic core potentials, and lighter ones no relativity.", "search": "The learned potential OrbMol-v2 searched each molecule's shapes, conformers and spins. It sought the path from random guesses with the bonds half made, and by drawing the free molecules together, and followed each saddle down on both sides. Isomers of one complex are taken to interconvert freely.", "structures": "The lowest few forms of each molecule and the lowest path's saddles were relaxed in ωB97X-D3(BJ), in def2-TZVP with def2-SVP on C and H. So were that path's intermediates, and the reactants' complex and the deepest one where the potential binds them by over 34 kJ/mol, in one whole spin. That functional also gave the harmonic vibrations (by finite differences), the dipoles, the Mayer bond orders and the Hirshfeld charges, whose free atoms are spherical, spin-restricted Hartree–Fock ones.", "energies": "Single points on those structures in def2-TZVPD, with no counterpoise correction. ωB97M-V is the main method, and each molecule has the spin that is lowest in it. Open shells are unrestricted, and so is a singlet saddle, pair's complex or molecule with a partly filled d shell, where ωB97X-D3(BJ) finds that lower. Those states were tested for stability only in that functional, from which the others start. The d⁰ molecules of Cr, Ru and Os were tested too, unless a doubt says otherwise, but are taken as open shells only where all four functionals prefer that by 8 kJ/mol or more, since exact exchange favours it. Other singlet molecules are restricted and untested. r²SCAN has no exact exchange, and usually puts barriers too low. Spin–orbit coupling is left out, but for the levels of free O, OH and halogen atoms, which are from separate first-order PBE0 runs in our DFT code.", "CCSD(T)": "On restricted Hartree–Fock orbitals with a frozen core, in def2-TZVPP, plus MP2's change on going to def2-QZVPP. It isn't extrapolated to a complete basis. Transition metals' outer s and p shells, and the d shells of Ga to Br and In to I, are correlated in these valence bases with no counterpoise correction, which overbinds their saddles and complexes (by up to 26 kJ/mol, or 39%, in a few tests in MP2).", "thermal_terms": "Ideal gases at 1 bar, of rigid rotors with unscaled harmonic vibrations, each in one conformer. The entropy of modes under about 100 cm⁻¹ is damped by Grimme's formula. All the methods share these terms.", "rates": "Transition-state theory from the free reactants over each saddle, with Eckart's tunnelling. That is in series with their meeting, as hard spheres 5 Å across, and with the products' parting, by detailed balance with such a meeting (or for a single product, with its falling apart at kT/h). They're forward rates, in the limit of high pressure, with any complex in a steady state. An error of 10 kJ/mol changes one eightfold at 300 °C. The shared entropies' error can be tenfold too, and isn't in the spread."}, "known_errors": ["Against measurements on small molecules, ωB97M-V missed three of our five marks. Its reaction enthalpies are off by 7 kJ/mol on average (8%) in 27 cases with no transition metal, which passed, and by 20 (24%) in 14 with one, which missed. Its 16 rates of abstraction are off threefold on average, which passed. Its 12 other rates are off twentyfold, and their changes between like cases by 106%, which missed. The worst are its only two of transition metals: Ti(NMe2)4 with NH3 is ten million times too slow, for no known reason, and Fe(CO)4 with H2, which changes spin, 20,000 times too fast. Its 20 activation energies are off by 7 kJ/mol (42%), which missed. In that order CCSD(T), which lacks that Ti case, is off by 6%, 16%, elevenfold, eightfold and 21%. Four more cases have no calculated rate. Nearly all the rates are of silanes and germanes, and none is of Mo, W, Ru, Rh or Ir, nor of an exchange between centres, a silylation, an addition to an oxo or a transfer of O.", "In 47 random cases with a rate, most of them small, a separate search from other random starts gave one over ten times higher in 1 (2%), by 300,000 times, and over ten times lower in 2.", "DFT refines only the potential's lowest saddle for a stage, unless that fails. "], "molecules": {"AlH(C2H5)(CH3)": {"spin": "singlet", "reacting_bonds": ["Al–C 1.95 Å, order 1.08"], "charges_e": ["Al +0.55"], "dipole_D": 0.68, "symmetry_number": 1}, "Zn(C2H5)2": {"spin": "singlet", "reacting_bonds": ["Zn–C 1.96 Å, order 0.97"], "charges_e": ["Zn +0.48"], "dipole_D": 0.13, "symmetry_number": 2}, "AlH(C2H5)2": {"spin": "singlet", "reacting_bonds": ["Al–C 1.96 Å, order 1.03"], "charges_e": ["Al +0.54"], "dipole_D": 0.71, "symmetry_number": 1}, "Zn(C2H5)(CH3)": {"spin": "singlet", "reacting_bonds": ["Zn–C 1.94 Å, order 1.01"], "charges_e": ["Zn +0.48"], "dipole_D": 0.09, "symmetry_number": 1}}, "reaction_enthalpy_at_298_K_kJ_mol": {"ωB97M-V": -2.9, "PW6B95-D3(BJ)": -2.3, "PBE0-D3(BJ)": -2.3, "r²SCAN-D4": -1.3, "CCSD(T)": -0.3, "range": "2.6 kJ/mol, of values near zero", "signs": "too near zero to tell"}, "of_which_zero_point_kJ_mol": -0.1, "reaction_entropy_at_298_K_J_mol_K": -6.2, "ωB97M-V_reaction_free_energy_at_1_bar_kJ_mol": {"100 °C": -0.7, "200 °C": -0.1, "300 °C": 0.4, "400 °C": 1.0}, "paths": [{"whole_spin": "singlet", "tries": 100, "path": "The lowest found. A lower one may exist.", "stages": [{"no_barrier": "On the potential the free reactants can fall together into an intermediate with no barrier. ωB97X-D3(BJ) single points at 20 places on that approach, from +4 to -103 kJ/mol over those molecules in their lowest spins, show none over 4 kJ/mol, though one between two of them wouldn't show, and that functional and basis tend to bind more than ωB97M-V does."}, {"no_barrier": "On the potential the free products can fall together into an intermediate with no barrier. ωB97X-D3(BJ) single points at 19 places on that approach, from +4 to -98 kJ/mol over those molecules in their lowest spins, show none over 4 kJ/mol, though one between two of them wouldn't show, and that functional and basis tend to bind more than ωB97M-V does."}], "lowest_complexes_found": [{"what": "the reactants' complex", "enthalpy_over_the_free_reactants_at_298_K_kJ_mol": {"ωB97M-V": -90.7, "PW6B95-D3(BJ)": -95.6, "PBE0-D3(BJ)": -96.7, "r²SCAN-D4": -100.9, "range": "10.2 kJ/mol, 11% of their mean size", "signs": "agree"}, "entropy_at_298_K_J_mol_K": -196.0, "parting": ["Al–C 1.96 Å, order 1.13", "Zn–C 2.28 Å, order 0.35"], "forming": ["Al–C 2.08 Å, order 0.70", "Zn–C 4.03 Å, order 0.00"], "other_bonds_between_the_two": ["Al–Zn 2.52 Å, order 0.20", "H–Zn 1.67 Å, order 0.64"], "charge_on_the_first_reactants_atoms_e": -0.12}]}], "rates": {"no_saddle": "The methods enter only by the reaction's free energy, so their agreement says nothing of the rate's error.", "°C": [100, 200, 300, 400], "log10_rate_constant_cm3_per_molecule_and_s": {"ωB97M-V": [-9.7, -9.7, -9.7, -9.7], "PW6B95-D3(BJ)": [-9.8, -9.8, -9.8, -9.7], "PBE0-D3(BJ)": [-9.8, -9.8, -9.8, -9.7], "r²SCAN-D4": [-9.9, -9.8, -9.8, -9.8], "CCSD(T)": [-10.0, -9.9, -9.9, -9.8], "range": [0.3, 0.2, 0.2, 0.1]}, "ωB97M-V_log10_chance_per_collision": [-0.3, -0.3, -0.3, -0.3], "ωB97M-V_limited_at_300_°C_by": "the products' parting, so this is only a ceiling, and the need to line up can make the real rate far lower"}, "run_times": ["search over shapes, conformers and spins, with the learned potential OrbMol-v2, 4 runs (12 to 16 atoms): 16 to 45 s each on 4 vCPUs (AMD EPYC, Intel Xeon).", "ωB97X-D3(BJ) relaxations and vibrations, and single points in four functionals, in PySCF, 3 runs (12 to 16 atoms): 303 to 481 s each on 4 vCPUs (AMD EPYC, Intel Xeon).", "ωB97X-D3(BJ) relaxations and vibrations, and single points in four functionals, in PySCF (15 atoms): 303 s on 8 vCPUs (AMD EPYC).", "search for a reaction's path, with the learned potential OrbMol-v2 (28 atoms): 1,263 s on 16 vCPUs (AMD EPYC).", "ωB97X-D3(BJ) single points along a path, in PySCF, 2 runs (28 atoms): 428 to 540 s each on 8 vCPUs (AMD EPYC).", "ωB97X-D3(BJ) relaxation of a complex, its vibrations, and single points in four functionals, in PySCF, 2 runs (28 atoms): 2,315 to 3,372 s each on 8 vCPUs (AMD EPYC, Intel Xeon).", "CCSD(T) in a triple-zeta basis, and MP2 in that and a quadruple-zeta one, in PySCF, 2 runs (12 to 13 atoms): 228 to 575 s each on 8 vCPUs (AMD EPYC, Intel Xeon).", "CCSD(T) in a triple-zeta basis, and MP2 in that and a quadruple-zeta one, in PySCF, 2 runs (15 to 16 atoms): 647 to 1,568 s each on 16 vCPUs (AMD EPYC)."]}